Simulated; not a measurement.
{"formula": "Hg2PaF7", "space_group": "Cc", "property": "orbital make-up of the electronic states", "method": {"name": "r²SCAN+rVV10, with Löwdin's projections of the states", "program": "our DFT code", "known_error": "In our tests on 61 crystals, our DFT code and VASP agreed within 0.05 eV on a centre and 1 point on a share nine times in ten, but another choice of orbitals often changes a share by 10 to 60% of itself, and typically moves a centre by 0.1 eV, or by 0.3 for an early metal's d and 0.7 for a metal's p."}, "notes": ["Our DFT code projects the states on free atoms' orbitals, made orthogonal by Löwdin's method, and our own script averages over energy, so counts and shares are approximate.", "A shell's centre is the mean energy of the middle 80% of its filled states, over all its element's atoms, and its marks are the means around their 10% and 90% points. Its count includes its share of the bonds, so a formally empty shell has one too.", "What a shell has below the lowest energy that is counted, as in the 2s bands of N, O and F, is left out, so its count can be short.", "Energies are from the valence-band top, and states are counted down to −12 eV, or −17 for Hg 5d. A shell may have gaps between its marks, so its centre is a mean and needn't be a level. Weight in a distant band can pull a mark far out, and the centre too.", "In reality the 5f states of Pa are much changed by spin–orbit coupling and by correlation, which are left out, so their figures are only a rough guide.", "The shares of the highest filled and the lowest empty state are means over any states that are degenerate with them. Those within 0.3 eV can differ, since a flatter band nearby can outweigh that state.", "The d shell of Pa is wide enough to take in part of the neighbours' states, so its weight in the filled states can be too high.", "These states are calculated without spin–orbit coupling, which would split Hg 5d.", "The remaining notes are on the crystal's structure and ground state.", "Few compounds of Pa have been made, so a missing competing phase is likelier than usual.", "Where empty 5f levels set the gap, that in r²SCAN+rVV10 can be far narrower than a hybrid functional's, and we haven't tested it against measurement.", "With spin–orbit coupling a gap in r²SCAN+rVV10 is usually too narrow, so it needn't be nearer the real one than the gap without."], "caution": "Some of these results are doubtful; see the notes after them.", "structure": {"cell": {"a": 11.576, "b": 8.331, "c": 8.103, "beta": 127.46}, "sites": [["Hg", "4a", 0, 0.0094, 0], ["Hg", "4a", 0.227, 0.0399, 0.3721], ["Pa", "4a", 0.0963, 0.4872, 0.9384], ["F", "4a", 0.1248, 0.2631, 0.4857], ["F", "4a", 0.1942, 0.2668, 0.9632], ["F", "4a", 0.1996, 0.4198, 0.2797], ["F", "4a", 0.3458, 0.4704, 0.6691], ["F", "4a", 0.3773, 0.0971, 0.7066], ["F", "4a", 0.4433, 0.1824, 0.4094], ["F", "4a", 0.4869, 0.0945, 0.1022]], "relaxed_in": "r²SCAN+rVV10", "starting_structure": "a guess, made by putting other elements into another crystal's structure, and relaxing or resizing it with learned potentials"}, "values": {"filled_shells": {"Hg 5d": {"electrons_per_atom": 9.9, "centre_eV": -4.65, "lower_mark_eV": -6.0, "upper_mark_eV": -3.0}, "Pa 6d": {"electrons_per_atom": 1.3, "centre_eV": -4.75, "lower_mark_eV": -5.7, "upper_mark_eV": -3.4}, "Pa 5f": {"electrons_per_atom": 1.3, "centre_eV": -3.62, "lower_mark_eV": -5.0, "upper_mark_eV": -2.2}, "F 2p": {"electrons_per_atom": 5.5, "centre_eV": -3.44, "lower_mark_eV": -5.3, "upper_mark_eV": -2.1}}, "shares_within_0.3_eV_of_the_valence_band_top_percent": {"F 2p": 18, "Hg 5d": 4, "Pa 5f": 2, "Pa 6d": 1, "the rest": 75}, "shares_within_0.3_eV_of_the_conduction_band_bottom_percent": {"Pa 5f": 89, "F 2p": 5, "the rest": 5}, "shares_of_the_highest_filled_state_percent": {"F 2p": 17, "Hg 5d": 4, "Pa 5f": 3, "the rest": 76}, "shares_of_the_lowest_empty_state_percent": {"Pa 5f": 90, "F 2p": 3, "the rest": 7}}, "ground_state": {"method": "r²SCAN+rVV10", "program": "our DFT code", "energy_above_hull_meV_per_atom": 0, "magnetic_order": "none"}, "notes_on_the_results": {"notes": ["The rest of the states lies in shells that aren't named, such as most elements' outer s, or in no orbital, as between the atoms. At the valence-band top it is so large that the named shells are a poor description. Most metals' empty p shells aren't projected on, so their neighbours' counts and shares take in part of that weight.", "The remaining notes are on the crystal's structure and ground state.", "The crystal's relaxation began in space group P1 with 20 atoms in the primitive cell, and ended within 0.03 Å of the higher symmetry of space group Cc."]}, "run_times": {"this_property": ["Our DFT code, r²SCAN+rVV10 single point with density of states (20 atoms, 80 k-points, 810-point k-mesh for the density of states): 2.8 min on 16 vCPUs (Intel Xeon)."]}}